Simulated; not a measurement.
{"film": "amorphous In–Zn oxide (In:Zn = 1:2)", "defect": "one Cl in place of an O", "series": "Cl atoms in place of O in amorphous In–Zn oxide (In:Zn = 1:2), from site to site", "method": "Plane-wave PAW DFT in our DFT code, at the one k-point (¼, ¼, ¼) and at the film's own fixed lattice. r²SCAN found the structures, with the middle of a smooth cutoff at 330 eV in the searches and then at 540 eV. HSE06, DD-PBE0 and HISS are single points at those structures, at 510 eV. DD-PBE0 has 1/ε∞ = 0.249 of exact exchange, by the film's calculated ε∞, and HISS is a double range-separated hybrid. An even number of electrons was relaxed without spin, and then tested for a lower magnetic state in r²SCAN, but not in the hybrids. \"HSE06, relaxed\" is no single point, but has each structure converged again in HSE06. At each charge DFT relaxed starting structures about the site. Where a first round of those gave a form of the wanted sort, with an even number of electrons, a learned potential proposed more. The lowest form of that sort was taken, which needn't be the lowest in the cell. Where hops were searched, it then settled, step by step, into any lower minimum that it reaches with its charge kept, either over less than 0.2 eV or, if that minimum is no hop away, by a way no higher than its lowest hop. The film wasn't annealed about it. At +1 it's the ion Cl⁻ at the chosen O's site, or within 2.5 Å of it. At −1, r²SCAN searched for a form that traps two further electrons on metals, of which one lies within 4.2 Å of that site or of the ion. Where there is none, or the level (+1/−1) lies over the conduction edge, it's a shallow donor as far as this search shows, and any such trap is at most metastable. Its starts had the ion at or beside its site, so that form and level are for an ion that has had no time to diffuse away. Parting into a neutral vacancy and a distant ion is often lower, and is estimated apart, where both were calculated. That adds the vacancy's formation energy to that of the added ion that is its cell's lowest in r²SCAN, with no interaction or barrier. Charge 0 wasn't searched, since all three traps of one electron that we tested gave it to the band in a larger cell. A hop moves the defect by over 1.5 Å, or changes which anions are bonded to each other. It keeps its charge all the way, and in r²SCAN has a barrier back of at least 0.15 eV. Ways on which the charge leaves for a band weren't aimed at, and don't count. A move of under 2.5 Å counts only if the ion both loses a metal and gains one. Changing places with an O was hardly searched. A hop may only cross the void that it's in, and leaving that can take several times as much, so the lowest doesn't show how mobile it is. Its hops were aimed at places between the film's atoms. Most leave its own site vacant, though an O may move in. Those by way of a second vacancy, which may be far lower, weren't searched. A hop's barrier is r²SCAN's highest saddle over the start, with no zero-point energy or correction for images. Where it has several, those within 0.1 eV of that one were tested too, and some lower ones, as where its prefactor is large. Its rate adds the waiting time over any of them that lengthens the wait by a quarter or more in some method. An untested one may still be the slowest. A rate is along that one way, and counts no time in any minimum but the start. A hop's end may fall further. A single hop may be undone, so these aren't the activation energies of diffusion. Climbing-image nudged elastic bands (NEBs) ran towards the likeliest neighbouring minima. A saddle was sought at each hump, and any that converged was relaxed down both sides, until saddles, or NEBs with no hump, joined the two ends, or a few rounds had run. The lowest hops found are given, with each sort of end in turn. Rates are from harmonic transition-state theory with quantum modes and no thermal expansion, times Skodje and Truhlar's tunnelling factor for a parabolic barrier. A prefactor is one saddle's rate divided by exp(−barrier/kT), so it includes the zero-point energy, which the barrier leaves out. Every method's rate has r²SCAN's prefactor, in which any other mode within 15 cm⁻¹ of zero counts as 15. The modes are the whole cell's, at the lower cutoff. Structures and charges are r²SCAN's. A way that was still unjoined after a few rounds of NEBs was dropped, unless those put it under every joined hop, in which case more were run. In, Ga and Zn count as bonded to O, F or N within 2.65, 2.35 and 2.5 Å, and to Cl within 0.35 more. Two anions are bonded within 2.1 Å, or 2.3 with Cl. A metal's count of O leaves out an added O₂. Its bond to O is broken or made if it passes that length by 0.15 Å on both sides.", "film's_making": "The film is modelled by 7 cubic, periodic and stoichiometric cells of 156 atoms, with no surface and no hydrogen of their own. A learned potential cooled each from a melt, at 10 K/ps from 1,900 to 700 K, at no pressure. 1 more of this film's cells was dropped for beginning to crystallise. r²SCAN relaxed the cells to zero pressure, though a cube keeps a shear stress of about 1 GPa, and aged them: it put a vacancy (neutral, and +2) or a proton at each O, or a hydride beside each metal atom, relaxed, undid that and relaxed again, and kept any form that was over 0.04 eV lower with no O–O or metal–metal bond. A wider search can still find lower ones. A sputtered or ALD film isn't made so, and its structure may differ.", "known_errors": "At 14 sites of seven such defects in two compositions, r²SCAN's search was repeated with about twice the starts and paths. Two, of F and Cl in an O's place, found lower starts and hadn't ended. Of the others' 14 lowest barriers, eight stayed within 0.05 eV, and six fell, by 3 to 23%, so a lower hop is often missed. Converged again in cells four times as large, in r²SCAN at the lower cutoff, 13 barriers moved by 0.06 eV (root mean square; 4% of their mean), and one of them by about 20%. Another, which moves 26 atoms, didn't converge there. At the same structures, 94 r²SCAN barriers, none of them O₂'s, differed in VASP by 0.05 eV (root mean square; 4% of their mean), and the oxide ion's by 9%. Against the RPA at the same structures, 131 barriers of F, Cl, N₂ and the oxide ion differed by 8% in r²SCAN, 4% in HSE06, 5% in DD-PBE0 and 14% in HISS (root mean squares, over their mean of 1.3 eV). These defects' prefactors weren't tested, and nor was the harmonic approximation.", "lab_check": "We know of no measured barrier or rate that is surely this defect's, so these values are unchecked.", "cell": {"atoms": "In24 Zn48 O84", "side_Å": 12.48, "film's_density_g/cm³": 6.17}, "site": "cell 5, site 74 (InZn3), an O that was chosen at random, apart from its cell's others", "charges": [{"charge": "+1", "start": {"it_is": "a chloride ion", "its_anions": [{"atom": "Cl", "its_metals_(and_how_many_O_each_has)": "Zn at 2.28 Å (3 O), Zn at 2.37 Å (3 O), In at 2.93 Å (5 O)", "Bader_charge_e": -0.68}]}, "search": "18 relaxations at neighbouring places, 19 NEBs and 12 saddles, some of which may be the same", "hops": [{"hop": "Cl moves to another place", "its_move_Å": 2.37, "its_metals": {"kept": "Zn", "lost": "InZn", "gained": "InZn2"}, "from_its_site_at_the_start_and_the_end_Å": [0.8, 2.9], "an_O_ends_within_1_Å_of_where_it_was": false, "saddles_on_the_way": 3, "film's_change": {"furthest_move": "O by 3.37 Å", "move_over_0.5_Å": "5 O, 1 Cl and 2 Zn", "bonds_broken": "8 Zn–O", "bonds_made": "3 In–O and 7 Zn–O"}, "saddle": {"its_unstable_mode_moves_most": "O", "its_anions": [{"atom": "Cl", "its_metals_(and_how_many_O_each_has)": "Zn at 2.24 Å (3 O), In at 2.65 Å (4 O), Zn at 2.76 Å (4 O), In at 2.97 Å (6 O)", "Bader_charge_e": -0.68}], "moving_O's_metals": "Zn at 1.84 Å (4 O), Zn at 1.86 Å (3 O), In at 2.04 Å (5 O)", "atoms_within_3.5_Å_of_the_moving_O_xyz": "O 0.00 0.00 0.00; Zn -1.19 1.00 0.99; Zn 0.27 -0.88 -1.62; In 1.10 -0.69 1.58; O 0.22 -2.52 0.79; O -0.36 0.49 2.65; O 1.74 0.32 -2.10; Zn -1.87 -1.86 0.81; Cl -1.24 0.49 -2.54; O 2.99 -0.32 0.82; O -2.02 2.50 0.27; O -2.96 -0.20 1.33; Zn 3.18 -0.36 -1.08; Zn 0.91 2.20 -2.42; O -0.23 -2.60 -2.27", "imaginary_wavenumber_cm⁻¹": 138}, "end": {"it_is": "a chloride ion", "its_anions": [{"atom": "Cl", "its_metals_(and_how_many_O_each_has)": "Zn at 2.27 Å (3 O), Zn at 2.42 Å (3 O), In at 2.69 Å (5 O), Zn at 2.74 Å (4 O)", "Bader_charge_e": -0.67}]}, "end_over_the_start_eV": {"r²SCAN": 1.16, "HSE06": 1.21, "DD-PBE0": 1.21, "HISS": 1.14, "HSE06, relaxed": 1.21}, "barrier_eV": {"r²SCAN": 2.5, "HSE06": 2.65, "DD-PBE0": 2.65, "HISS": 2.82, "HSE06, relaxed": 2.61}, "barrier's_range_across_methods": {"eV": 0.32, "percent_of_their_mean": 12}, "zero-point_change_eV": -0.03, "rates": {"100 °C": {"prefactor_THz": 110.0, "log10_of_the_rate_per_second": {"r²SCAN": -19.7, "HSE06": -21.7, "DD-PBE0": -21.8, "HISS": -24.0, "HSE06, relaxed": -21.2}, "range_in_decades": 4.3}, "250 °C": {"prefactor_THz": 110.0, "log10_of_the_rate_per_second": {"r²SCAN": -10.0, "HSE06": -11.5, "DD-PBE0": -11.5, "HISS": -13.1, "HSE06, relaxed": -11.1}, "range_in_decades": 3.1}, "400 °C": {"prefactor_THz": 110.0, "log10_of_the_rate_per_second": {"r²SCAN": -4.7, "HSE06": -5.8, "DD-PBE0": -5.8, "HISS": -7.0, "HSE06, relaxed": -5.5}, "range_in_decades": 2.4}}}], "barriers_of_the_other_hops_that_were_found,_in_r²SCAN_at_the_lower_cutoff_eV": [2.71, 3.22, 3.28], "notes": ["r²SCAN's search also met a minimum 0.69 eV under the start, with the defect 3.3 Å away and 9 of the atoms moved by over 0.5 Å."]}], "note_on_the_runs": "A run of rough relaxations has up to four, with the time of all and the steps of the longest.", "run_times": ["rough r²SCAN relaxations of a search, in our DFT code, 5 runs (156 atoms): 564 to 1,183 s each on 4 vCPUs (AMD EPYC, Intel Xeon).", "rough r²SCAN bands, with their saddles and descents, in our DFT code, 19 runs (156 atoms): 238 to 5,706 s each on 4 vCPUs (AMD EPYC, AMD EPYC 9755, Intel Xeon).", "r²SCAN saddle search and single point, in our DFT code (156 atoms): 292 s on 8 vCPUs (Intel Xeon).", "single points in HSE06, DD-PBE0, HISS, with the search for lower states, in our DFT code, 2 runs (156 atoms): 38 s each on one H100.", "HSE06 saddle search and single point, in our DFT code (156 atoms): 53 s on one H100.", "r²SCAN relaxation and single point, in our DFT code (156 atoms): 145 s on 8 vCPUs (AMD EPYC).", "HSE06 relaxation and single point, in our DFT code (156 atoms): 29 s on one H100.", "the whole cell's rough r²SCAN force constants, by finite differences, in our DFT code, 2 runs (156 atoms): 173 to 209 s each on one H100."]}